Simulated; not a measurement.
{"property": "nucleation of a metal on a surface: a small cluster, flat against heaped", "metal": "Mo", "atoms": 3, "substrate": "monolayer 1T-HfS₂", "series": ["Mo clusters on monolayer 1T-HfS₂, by the number of atoms", "Clusters of 3 atoms on monolayer 1T-HfS₂, by the metal", "Clusters of 3 Mo atoms, by the substrate"], "slab": "It's one free-standing layer. Its cell has 48 atoms.", "method": "Plane-wave PAW DFT, with a dipole correction, a 2×2 k-mesh and 0.03 eV of Gaussian smearing, from which the energies are extrapolated to none. r²SCAN+rVV10 (cutoff 450 eV) chose the structures. PBEsol (420 eV) and rev-vdW-DF2 (420 eV) relaxed those again wherever they give a value, with no wider search. Each of these has its own lattice constant. In the DFT code each final energy had a search for lower electronic states with collinear spins, which doesn't try every magnetic order. There is no spin–orbit, zero-point or thermal term, and no vibrations were calculated. The free atom is in each method's lowest state, which needn't be the real atom's.", "search": "The learned potentials PET-MAD-S v1.6.0 and PET-OMat-S v1.0.0 (with D3) and a third one relaxed 370 random, grown and altered starts, and any that split or came within 4.3 Å of its periodic image was dropped. r²SCAN+rVV10 at 450 eV on a 1×1 k-mesh shifted off Γ began to relax 20 of their low structures, and went on with 8, of which 4 had the full settings. A potential also chose some of the relaxations' steps, but every structure here ends on DFT's own forces (at most 0.06 eV/Å, or 0.08 in the other relaxed methods).", "definitions": "A cluster is heaped if an atom sits on top of others, or stands over 1.2 Å above one and clearly further from the slab, so an upright one counts. Any other is called flat, and can be tilted, puckered or even three-dimensional. Either may be a saddle. One under which a bond of the slab has parted counts apart, as reacted. Reactions, alloying and defects weren't searched for. But for their difference, the energies are of the lower of flat and heaped, and a positive binding is a gain.", "known_errors": "This method missed our own marks against measurements. In r²SCAN+rVV10, dimers' binding on metals had a median error of 47% (0.09 eV; always guessing the measured median gives 34%), too strong in 6 of 14, with the right sign in 10 of 11 changes over 0.1 eV. Lone atoms' binding, nearly all on metals, had a median error of 26% (0.53 eV; always guessing the measured median gives 15%), too strong in 21 of 26, with the right sign in 48 of 62 changes over 0.1 eV. Whether the flat cluster of six is the lower gave the observed wetting in 50 of 59 pairs, and wrongly said 'wets' in 9 and 'does not wet' in 0, while guessing that metals alone are wetted gets 50. No nitride, silica or passivated face was among these. A search of twice the effort from another seed, on 25 random pairs of this sort, ended over 0.1 eV lower for 8 of 129 structures and as much higher for 1 (by at most 1.2 eV, or 11% of that one's binding against free atoms). It found 6 forms that the first hadn't, and missed 3. With a denser mesh (and a metal one layer thicker) or a wider sheet, the binding per atom of 12 clusters of four against free atoms moved by at most 0.09 eV (2%). Heaped less flat moved by at most 0.11 eV (10% of its mean size), but for one case whose new search missed the lowest heap, by 2.0 eV.", "doubts": ["Some of these results are doubtful; see the notes after them."], "energies_eV": {"heaped less flat, for the whole cluster (positive if flat is lower)": {"r²SCAN+rVV10": -0.35, "PBEsol": -0.23, "rev-vdW-DF2": -0.28}, "binding per atom, against lone adatoms": {"r²SCAN+rVV10": 0.08, "PBEsol": -0.07, "rev-vdW-DF2": 0.05}, "binding of the last atom, against a lone adatom": {"r²SCAN+rVV10": 0.84, "PBEsol": 0.69, "rev-vdW-DF2": 0.76}, "energy per atom over the bulk metal": {"r²SCAN+rVV10": 2.83, "PBEsol": 2.56, "rev-vdW-DF2": 2.62}, "binding per atom, against free atoms": {"r²SCAN+rVV10": 3.16, "PBEsol": 4.56, "rev-vdW-DF2": 4.14}}, "agreement_on_the_sign": {"heaped less flat, for the whole cluster (positive if flat is lower)": "all 3 methods agree", "binding per atom, against lone adatoms": "the methods disagree"}, "reacted_over_the_lowest_intact_in_r²SCAN+rVV10_eV": -1.88, "structures_in_r²SCAN+rVV10": {"surface_cell_ang": [[14.53, 0.0], [7.27, 12.59]], "flat": {"shape": "planar", "raised_atoms": 0, "distances_between_neighbours_ang": [2.4, 2.4, 2.4], "each_atom's_nearest_in_the_slab_ang": ["S 2.41, S 2.41", "S 2.41, S 2.41", "S 2.41, S 2.41"], "heights_over_the_clean_slab's_highest_atom_but_H_ang": [1.2, 1.21, 1.2], "largest_move_of_a_slab_atom_but_H_ang": 0.29, "bader_charge_e": 1.57, "atoms'_Hirshfeld_moments_muB": [0.0, 0.0, 0.0], "moment_of_the_cell_muB": 0.0, "highest_filled_and_lowest_empty_level_on_the_mesh_from_the_vacuum_eV": [-4.71, -4.17], "binding_within_the_cluster_lifted_off_and_frozen_eV": 3.47, "binding_of_that_frozen_cluster_to_the_slab_eV": 5.66, "distance_to_its_periodic_image_ang": 12.1, "atoms_from_its_middle_ang": ["Mo 0.00 -1.38 0.00", "Mo 1.20 0.69 0.01", "Mo -1.20 0.69 0.00"], "nearest_slab_atoms_ang": ["S 0.00 2.39 -1.22", "S 2.07 -1.19 -1.22", "S -2.07 -1.19 -1.23", "Hf -1.81 1.05 -2.75", "Hf 0.00 -2.09 -2.75", "Hf 1.81 1.05 -2.75", "S -3.51 2.03 -1.10", "S 0.00 -4.05 -1.10", "S 3.52 2.03 -1.10"]}, "heaped": {"shape": "planar", "raised_atoms": 1, "distances_between_neighbours_ang": [2.29, 2.29, 2.89], "each_atom's_nearest_in_the_slab_ang": ["S 2.32, S 2.38, S 2.58", "S 3.17", "S 2.32, S 2.38, S 2.57"], "heights_over_the_clean_slab's_highest_atom_but_H_ang": [0.99, 2.76, 0.99], "largest_move_of_a_slab_atom_but_H_ang": 0.4, "bader_charge_e": 1.32, "atoms'_Hirshfeld_moments_muB": [0.9, -1.5, 0.9], "moment_of_the_cell_muB": 0.8, "work_function_eV": 4.37, "binding_within_the_cluster_lifted_off_and_frozen_eV": 3.97, "binding_of_that_frozen_cluster_to_the_slab_eV": 5.51, "distance_to_its_periodic_image_ang": 11.6, "atoms_from_its_middle_ang": ["Mo -0.71 1.26 -0.59", "Mo -0.03 -0.02 1.18", "Mo 0.74 -1.24 -0.59"], "nearest_slab_atoms_ang": ["S 1.34 0.77 -1.56", "S -0.91 -2.68 -1.52", "S -2.78 0.55 -1.52", "S 2.77 -2.54 -1.49", "S -0.81 3.67 -1.49", "Hf -0.76 -0.44 -2.92", "Hf 2.84 -0.47 -3.14", "Hf 1.01 2.70 -3.14"]}, "reacted": {"shape": "planar", "distances_between_neighbours_ang": [2.49, 2.58, 2.58], "each_atom's_nearest_in_the_slab_ang": ["S 2.40, S 2.42, S 2.61", "S 2.41, S 2.42, S 2.49, S 2.72", "S 2.40, S 2.42, S 2.61"], "heights_over_the_clean_slab's_highest_atom_but_H_ang": [0.28, -0.23, 0.28], "slab_bonds_parted": {"Hf–S": 3}, "largest_move_of_a_slab_atom_but_H_ang": 1.01, "bader_charge_e": 1.21, "atoms'_Hirshfeld_moments_muB": [0.4, 0.5, 0.4], "moment_of_the_cell_muB": 2.0, "highest_filled_and_lowest_empty_level_on_the_mesh_from_the_vacuum_eV": [-5.37, -4.95], "distance_to_its_periodic_image_ang": 12.0, "atoms_from_its_middle_ang": ["Mo -1.24 -0.73 0.17", "Mo 0.00 1.47 -0.34", "Mo 1.24 -0.73 0.17"], "nearest_slab_atoms_ang": ["S 0.00 -2.75 0.51", "S -2.33 1.43 0.31", "S 2.33 1.43 0.31", "S 0.00 2.13 -2.74", "S 3.55 -1.93 -0.04", "S -3.55 -1.93 -0.03", "S 0.00 4.17 -0.03", "Hf 0.00 -0.35 -2.46", "Hf -1.79 -3.04 -1.51", "Hf 1.79 -3.04 -1.51", "Hf -1.96 3.33 -1.50", "Hf 1.96 3.33 -1.50", "Hf -3.51 0.11 -1.63", "Hf 3.52 0.11 -1.63"]}}, "lone_adatom": {"binding_against_the_free_atom_eV": {"r²SCAN+rVV10": 3.08, "PBEsol": 4.63, "rev-vdW-DF2": 4.08}, "in_r²SCAN+rVV10": {"each_atom's_nearest_in_the_slab_ang": ["S 2.32, S 2.33, S 2.33"], "heights_over_the_clean_slab's_highest_atom_but_H_ang": [0.75], "largest_move_of_a_slab_atom_but_H_ang": 0.17, "bader_charge_e": 0.68, "atoms'_Hirshfeld_moments_muB": [0.0], "moment_of_the_cell_muB": 0.0, "highest_filled_and_lowest_empty_level_on_the_mesh_from_the_vacuum_eV": [-5.76, -4.69]}}, "free_atom's_unpaired_electrons": {"r²SCAN+rVV10": 6.0, "PBEsol": 6.0, "rev-vdW-DF2": 6.0, "HSE06+D3(BJ)": 6.0}, "bulk_metal_cohesive_energy_eV": {"r²SCAN+rVV10": 5.99, "PBEsol": 7.12, "rev-vdW-DF2": 6.76}, "clean_slab_in_r²SCAN+rVV10": {"band_edges_from_the_vacuum_on_a_3x3_mesh_through_Gamma_eV": [-6.71, -5.08]}, "other_runs": "Those of the lone adatom, the clean slab and the other references are in this pair's record of two atoms, and each smaller cluster's in its own.", "notes_on_the_results": {"doubts": ["With 2 and 3 Mo a reacted structure lies lower in r²SCAN+rVV10, so the intact ones that the energies use are only metastable.", "The program questioned the state or energy of the heaped cluster of 2 in HSE06+D3(BJ) (dispersion_reference_change)."]}, "run_times": ["relaxations with a learned potential, and not DFT, 4 runs (51 atoms): 1 to 16 s each on one shared H100.", "search for a cluster's structures on the learned potential PET-MAD-S v1.6.0 (51 atoms): 191 s on 8 vCPUs (Intel Xeon).", "search for a cluster's structures on the learned potential PET-OMat-S v1.0.0 (51 atoms): 299 s on 8 vCPUs (AMD EPYC).", "r²SCAN+rVV10 points of a first look at a cluster, in the DFT code, 11 runs (51 atoms): 270 to 1,533 s each on 8 vCPUs (AMD EPYC, Intel Xeon).", "r²SCAN+rVV10 points of a first look at a cluster (first steps chosen on PET-MAD-S v1.6.0, corrected to them), in the DFT code, 6 runs (51 atoms): 268 to 625 s each on 8 vCPUs (AMD EPYC, AMD EPYC 9755, Intel Xeon).", "r²SCAN+rVV10 points of a first look at a cluster (first steps chosen on PET-OMat-S v1.0.0, corrected to them), in the DFT code, 3 runs (51 atoms): 249 to 449 s each on 8 vCPUs (AMD EPYC, Intel Xeon).", "r²SCAN+rVV10 points that relax a cluster (first steps chosen on PET-MAD-S v1.6.0, corrected to them), in the DFT code, 4 runs (51 atoms): 171 to 1,362 s each on 8 vCPUs (AMD EPYC, Intel Xeon).", "r²SCAN+rVV10 points that relax a cluster, in the DFT code, 3 runs (51 atoms): 239 to 793 s each on 8 vCPUs (AMD EPYC, Intel Xeon).", "r²SCAN+rVV10 points that relax a cluster (first steps chosen on PET-OMat-S v1.0.0, corrected to them), in the DFT code (51 atoms): 114 s on 8 vCPUs (AMD EPYC 9755).", "r²SCAN+rVV10 points that relax a cluster, with the search for lower states, in the DFT code, 2 runs (51 atoms): 873 to 1,021 s each on 16 vCPUs (AMD EPYC, AMD EPYC 9755).", "r²SCAN+rVV10 points that relax a cluster, with the search for lower states (first steps chosen on PET-MAD-S v1.6.0, corrected to them), in the DFT code (51 atoms): 996 s on 16 vCPUs (AMD EPYC).", "r²SCAN+rVV10 points that relax a cluster, with the search for lower states (first steps chosen on PET-OMat-S v1.0.0, corrected to them), in the DFT code (51 atoms): 551 s on 16 vCPUs (Intel Xeon 6975P-C).", "PBEsol points that relax a cluster, with the search for lower states, in the DFT code, 2 runs (51 atoms): 154 to 357 s each on 16 vCPUs (AMD EPYC, Intel Xeon).", "rev-vdW-DF2 points that relax a cluster, with the search for lower states, in the DFT code, 2 runs (51 atoms): 161 to 864 s each on 16 vCPUs (AMD EPYC, Intel Xeon).", "r²SCAN+rVV10 single points of a cluster lifted off its slab, with the search for lower states, in the DFT code, 2 runs (3 atoms): 174 to 353 s each on 8 vCPUs (AMD EPYC 9755)."]}